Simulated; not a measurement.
{"reaction": "CuI + HCl → CuHClI", "what": "Oxidative addition in the gas: the metal inserts into the Cl–H bond of HCl.", "about": "One reaction of two uncharged molecules in the gas. The first is a precursor for atomic layer or chemical vapour deposition, a fragment of one or the product of its earlier exchanges, and the other a co-reactant, etchant, by-product or radical that it may meet. Such reactions run where doses overlap, and are only analogues of those on a surface. The reaction was listed by rule, so the same pair may react faster in another way, and its molecules may never have been made. Each is taken as a monomer, though some, such as BH3 and many of Al's, dimerise. Formulas show which atoms are joined, and no multiple bonds.", "method": {"program": "PySCF 2.15.1, in Gaussian basis sets with density fitting. Elements beyond Kr have scalar-relativistic core potentials, and lighter ones no relativity.", "search": "The learned potential OrbMol-v2 searched each molecule's shapes, conformers and spins. It sought the path from random guesses with the bonds half made, and by drawing the free molecules together, and followed each saddle down on both sides. Isomers of one complex are taken to interconvert freely.", "structures": "The lowest few forms of each molecule and the lowest path's saddles were relaxed in ωB97X-D3(BJ), in def2-TZVP with def2-SVP on C and H. So were that path's intermediates, and the reactants' complex and the deepest one where the potential binds them by over 34 kJ/mol, in one whole spin. That functional also gave the harmonic vibrations (by finite differences), the dipoles, the Mayer bond orders and the Hirshfeld charges, whose free atoms are spherical, spin-restricted Hartree–Fock ones.", "energies": "Single points on those structures in def2-TZVPD, with no counterpoise correction. ωB97M-V is the main method, and each molecule has the spin that is lowest in it. Open shells are unrestricted, and so is a singlet saddle, pair's complex or molecule with a partly filled d shell, where ωB97X-D3(BJ) finds that lower. Those states were tested for stability only in that functional, from which the others start. The d⁰ molecules of Cr, Ru and Os were tested too, unless a doubt says otherwise, but are taken as open shells only where all four functionals prefer that by 8 kJ/mol or more, since exact exchange favours it. Other singlet molecules are restricted and untested. r²SCAN has no exact exchange, and usually puts barriers too low. Spin–orbit coupling is left out, but for the levels of free O, OH and halogen atoms, which are from separate first-order PBE0 runs in our DFT code.", "CCSD(T)": "On restricted Hartree–Fock orbitals with a frozen core, in def2-TZVPP, plus MP2's change on going to def2-QZVPP. It isn't extrapolated to a complete basis. Transition metals' outer s and p shells, and the d shells of Ga to Br and In to I, are correlated in these valence bases with no counterpoise correction, which overbinds their saddles and complexes (by up to 26 kJ/mol, or 39%, in a few tests in MP2).", "thermal_terms": "Ideal gases at 1 bar, of rigid rotors with unscaled harmonic vibrations, each in one conformer. The entropy of modes under about 100 cm⁻¹ is damped by Grimme's formula. All the methods share these terms.", "rates": "Transition-state theory from the free reactants over each saddle, with Eckart's tunnelling. That is in series with their meeting, as hard spheres 5 Å across, and with the products' parting, by detailed balance with such a meeting (or for a single product, with its falling apart at kT/h). They're forward rates, in the limit of high pressure, with any complex in a steady state. An error of 10 kJ/mol changes one eightfold at 300 °C. The shared entropies' error can be tenfold too, and isn't in the spread."}, "known_errors": ["Against measurements on small molecules, ωB97M-V missed three of our five marks. Its reaction enthalpies are off by 7 kJ/mol on average (8%) in 27 cases with no transition metal, which passed, and by 20 (24%) in 14 with one, which missed. Its 16 rates of abstraction are off threefold on average, which passed. Its 12 other rates are off twentyfold, and their changes between like cases by 106%, which missed. The worst are its only two of transition metals: Ti(NMe2)4 with NH3 is ten million times too slow, for no known reason, and Fe(CO)4 with H2, which changes spin, 20,000 times too fast. Its 20 activation energies are off by 7 kJ/mol (42%), which missed. In that order CCSD(T), which lacks that Ti case, is off by 6%, 16%, elevenfold, eightfold and 21%. Four more cases have no calculated rate. Nearly all the rates are of silanes and germanes, and none is of Mo, W, Ru, Rh or Ir, nor of an exchange between centres, a silylation, an addition to an oxo or a transfer of O.", "In 47 random cases with a rate, most of them small, a separate search from other random starts gave one over ten times higher in 1 (2%), by 300,000 times, and over ten times lower in 2.", "DFT refines only the potential's lowest saddle for a stage, unless that fails. "], "caution": "Some of these results are doubtful; see the notes after them.", "molecules": {"CuI": {"spin": "singlet", "charges_e": ["Cu +0.36"], "dipole_D": 5.15, "symmetry_number": 1}, "HCl": {"spin": "singlet", "reacting_bonds": ["Cl–H 1.28 Å, order 0.99"], "charges_e": ["Cl -0.13"], "dipole_D": 1.26, "symmetry_number": 1}, "CuHClI": {"spin": "triplet", "reacting_bonds": ["Cu–Cl 2.22 Å, order 0.66", "Cu–H 1.49 Å, order 0.87"], "charges_e": ["Cu +0.41"], "dipole_D": 1.61, "symmetry_number": 1}}, "the_parted_bond_in_the_product": "Cl–H 3.71 Å, order 0.03", "reaction_enthalpy_at_298_K_kJ_mol": {"ωB97M-V": 156.7, "PW6B95-D3(BJ)": 142.5, "PBE0-D3(BJ)": 135.5, "r²SCAN-D4": 88.8, "CCSD(T)": 163.7, "range": "74.9 kJ/mol, 54% of their mean size", "signs": "agree"}, "of_which_zero_point_kJ_mol": 1.1, "reaction_entropy_at_298_K_J_mol_K": -105.2, "ωB97M-V_reaction_free_energy_at_1_bar_kJ_mol": {"100 °C": 196.1, "200 °C": 206.6, "300 °C": 217.1, "400 °C": 227.5}, "paths": [{"whole_spin": "singlet", "tries": 240, "path": "None was found, which doesn't show that the reaction is slow.", "lowest_complexes_found": [{"what": "the reactants' complex", "enthalpy_over_the_free_reactants_at_298_K_kJ_mol": {"ωB97M-V": -67.4, "PW6B95-D3(BJ)": -65.3, "PBE0-D3(BJ)": -70.8, "r²SCAN-D4": -86.7, "range": "21.4 kJ/mol, 29% of their mean size", "signs": "agree"}, "entropy_at_298_K_J_mol_K": -113.5, "parting": ["Cl–H 1.29 Å, order 0.95"], "forming": ["Cu–Cl 2.26 Å, order 0.45", "Cu–H 2.76 Å, order 0.00"], "charge_on_the_first_reactants_atoms_e": -0.2}]}, {"whole_spin": "triplet", "tries": 192, "path": "The lowest found. A lower one may exist.", "stages": [{"saddle_between": "the reactants' complex and the product, by descents in DFT", "imaginary_mode_cm-1": "216i", "enthalpy_over_the_free_reactants_at_298_K_kJ_mol": {"ωB97M-V": 249.6, "PW6B95-D3(BJ)": 229.4, "PBE0-D3(BJ)": 213.5, "r²SCAN-D4": 163.8, "CCSD(T)": 263.9, "range": "100.1 kJ/mol, 45% of their mean size", "signs": "agree"}, "of_which_zero_point_kJ_mol": -5.6, "entropy_at_298_K_J_mol_K": -101.4, "parting": ["Cl–H 1.42 Å, order 0.65"], "forming": ["Cu–Cl 2.64 Å, order 0.32", "Cu–H 1.83 Å, order 0.35"], "charge_on_the_first_reactants_atoms_e": 0.15, "spin_on_them": 1.61, "structure_Å": "Cu 0.00 0.00 0.00; I -0.35 -0.83 -2.25; Cl -1.09 -1.71 1.69; H -0.38 -0.49 1.72"}]}], "rates": {"whole_spin": "triplet", "caution": "The singlet path has no rate, and may lie lower, so the real rate may be far higher than the one given.", "°C": [100, 200, 300, 400], "log10_rate_constant_cm3_per_molecule_and_s": {"ωB97M-V": [-46.7, -39.1, -34.2, -30.7], "PW6B95-D3(BJ)": [-43.8, -36.9, -32.4, -29.2], "PBE0-D3(BJ)": [-41.6, -35.2, -30.9, -27.9], "r²SCAN-D4": [-34.7, -29.7, -26.4, -24.1], "CCSD(T)": [-48.7, -40.7, -35.5, -31.8], "range": [14.0, 11.0, 9.1, 7.7]}, "ωB97M-V_log10_chance_per_collision": [-37.3, -29.8, -24.9, -21.5], "ωB97M-V_limited_at_300_°C_by": "a saddle", "ωB97M-V_tunnelling_factor_at_the_highest_saddle": [1.0, 1.0, 1.0, 1.0]}, "doubts": ["A single product has to lose its energy in collisions, so at a reactor's low pressure the rate can be far lower, or the product may fall apart in another way.", "The singlet path has no rate, and may lie lower, so the real rate may be far higher than the one given.", "Some of these results are doubtful; see the notes after them."], "notes_on_the_results": {"caution": ["No singlet minimum was found for CuHClI. In ωB97X-D3(BJ) every such start rearranged, the best to a form at least 187 kJ/mol lower, in which a new H–I bond has formed. So the values below are for a high-lying triplet, and not for what the pair would really form."], "doubts": ["CCSD(T) is unsure for CuHClI, whose T1 diagnostic is 0.058.", "In ωB97X-D3(BJ) CuHClI has a singlet form at least 187 kJ/mol lower, in which a new H–I bond has formed, so it may not last.", "CCSD(T) is unsure for the triplet saddle, whose T1 diagnostic is 0.057.", "The rate is the triplet path's, which the reactants in their lowest spins can reach only by a change of spin. That crossing wasn't calculated, and can make it far slower."]}, "run_times": ["search over shapes, conformers and spins, with the learned potential OrbMol-v2, 3 runs (2 to 4 atoms): 10 to 20 s each on 4 vCPUs (AMD EPYC).", "ωB97X-D3(BJ) relaxations and vibrations, and single points in four functionals, in PySCF, 2 runs (2 to 4 atoms): 67 to 709 s each on 16 vCPUs (AMD EPYC).", "ωB97X-D3(BJ) relaxations and vibrations, and single points in four functionals, in PySCF (2 atoms): 8 s on 4 vCPUs (AMD EPYC).", "search for a reaction's path, with the learned potential OrbMol-v2, 4 runs (4 atoms): 77 to 103 s each on 16 vCPUs (AMD EPYC, Intel Xeon).", "ωB97X-D3(BJ) relaxation of a complex, its vibrations, and single points in four functionals, in PySCF (4 atoms): 131 s on 4 vCPUs (AMD EPYC).", "ωB97X-D3(BJ) saddle search and vibrations, and single points in four functionals, in PySCF (4 atoms): 800 s on 4 vCPUs (AMD EPYC).", "CCSD(T) in a triple-zeta basis, and MP2 in that and a quadruple-zeta one, in PySCF, 2 runs (4 atoms): 964 to 1,478 s each on 8 vCPUs (AMD EPYC).", "CCSD(T) in a triple-zeta basis, and MP2 in that and a quadruple-zeta one, in PySCF, 2 runs (2 atoms): 4 to 81 s each on 4 vCPUs (AMD EPYC)."]}